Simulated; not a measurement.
{"reaction": "MoOCl4 + Al(CH3)3 → MoO(CH3)Cl3 + Al(CH3)2Cl", "what": "Exchange of ligands in the gas: Cl on Mo changes places with CH3 on the Al of Al(CH3)3.", "about": "One reaction of two uncharged molecules in the gas. The first is a precursor for atomic layer or chemical vapour deposition, a fragment of one or the product of its earlier exchanges, and the other a co-reactant, etchant, by-product or radical that it may meet. Such reactions run where doses overlap, and are only analogues of those on a surface. The reaction was listed by rule, so the same pair may react faster in another way, and its molecules may never have been made. Each is taken as a monomer, though some, such as BH3 and many of Al's, dimerise. Formulas show which atoms are joined, and no multiple bonds.", "method": {"program": "PySCF 2.15.1, in Gaussian basis sets with density fitting. Elements beyond Kr have scalar-relativistic core potentials, and lighter ones no relativity.", "search": "The learned potential OrbMol-v2 searched each molecule's shapes, conformers and spins. It sought the path from random guesses with the bonds half made, and by drawing the free molecules together, and followed each saddle down on both sides. Isomers of one complex are taken to interconvert freely.", "structures": "The lowest few forms of each molecule and the lowest path's saddles were relaxed in ωB97X-D3(BJ), in def2-TZVP with def2-SVP on C and H. So were that path's intermediates, and the reactants' complex and the deepest one where the potential binds them by over 34 kJ/mol, in one whole spin. That functional also gave the harmonic vibrations (by finite differences), the dipoles, the Mayer bond orders and the Hirshfeld charges, whose free atoms are spherical, spin-restricted Hartree–Fock ones.", "energies": "Single points on those structures in def2-TZVPD, with no counterpoise correction. ωB97M-V is the main method, and each molecule has the spin that is lowest in it. Open shells are unrestricted, and so is a singlet saddle, pair's complex or molecule with a partly filled d shell, where ωB97X-D3(BJ) finds that lower. Those states were tested for stability only in that functional, from which the others start. The d⁰ molecules of Cr, Ru and Os were tested too, unless a doubt says otherwise, but are taken as open shells only where all four functionals prefer that by 8 kJ/mol or more, since exact exchange favours it. Other singlet molecules are restricted and untested. r²SCAN has no exact exchange, and usually puts barriers too low. Spin–orbit coupling is left out, but for the levels of free O, OH and halogen atoms, which are from separate first-order PBE0 runs in our DFT code.", "CCSD(T)": "On restricted Hartree–Fock orbitals with a frozen core, in def2-TZVPP, plus MP2's change on going to def2-QZVPP. It isn't extrapolated to a complete basis. Transition metals' outer s and p shells, and the d shells of Ga to Br and In to I, are correlated in these valence bases with no counterpoise correction, which overbinds their saddles and complexes (by up to 26 kJ/mol, or 39%, in a few tests in MP2).", "thermal_terms": "Ideal gases at 1 bar, of rigid rotors with unscaled harmonic vibrations, each in one conformer. The entropy of modes under about 100 cm⁻¹ is damped by Grimme's formula. All the methods share these terms.", "rates": "Transition-state theory from the free reactants over each saddle, with Eckart's tunnelling. That is in series with their meeting, as hard spheres 5 Å across, and with the products' parting, by detailed balance with such a meeting (or for a single product, with its falling apart at kT/h). They're forward rates, in the limit of high pressure, with any complex in a steady state. An error of 10 kJ/mol changes one eightfold at 300 °C. The shared entropies' error can be tenfold too, and isn't in the spread."}, "known_errors": ["Against measurements on small molecules, ωB97M-V missed three of our five marks. Its reaction enthalpies are off by 7 kJ/mol on average (8%) in 27 cases with no transition metal, which passed, and by 20 (24%) in 14 with one, which missed. Its 16 rates of abstraction are off threefold on average, which passed. Its 12 other rates are off twentyfold, and their changes between like cases by 106%, which missed. The worst are its only two of transition metals: Ti(NMe2)4 with NH3 is ten million times too slow, for no known reason, and Fe(CO)4 with H2, which changes spin, 20,000 times too fast. Its 20 activation energies are off by 7 kJ/mol (42%), which missed. In that order CCSD(T), which lacks that Ti case, is off by 6%, 16%, elevenfold, eightfold and 21%. Four more cases have no calculated rate. Nearly all the rates are of silanes and germanes, and none is of Mo, W, Ru, Rh or Ir, nor of an exchange between centres, a silylation, an addition to an oxo or a transfer of O.", "In 47 random cases with a rate, most of them small, a separate search from other random starts gave one over ten times higher in 1 (2%), by 300,000 times, and over ten times lower in 2.", "DFT refines only the potential's lowest saddle for a stage, unless that fails. "], "molecules": {"MoOCl4": {"spin": "singlet", "reacting_bonds": ["Mo–Cl 2.27 Å, order 1.09"], "charges_e": ["Mo +0.82"], "dipole_D": 0.01, "symmetry_number": 4}, "Al(CH3)3": {"spin": "singlet", "reacting_bonds": ["Al–C 1.96 Å, order 1.05"], "dipole_D": 0.01, "symmetry_number": 6}, "MoO(CH3)Cl3": {"spin": "singlet", "reacting_bonds": ["Mo–C 2.16 Å, order 1.03"], "charges_e": ["Mo +0.81"], "dipole_D": 1.46, "symmetry_number": 1}, "Al(CH3)2Cl": {"spin": "singlet", "reacting_bonds": ["Al–Cl 2.11 Å, order 1.14"], "charges_e": ["Al +0.58"], "dipole_D": 2.18, "symmetry_number": 2}}, "reaction_enthalpy_at_298_K_kJ_mol": {"ωB97M-V": -93.7, "PW6B95-D3(BJ)": -83.3, "PBE0-D3(BJ)": -82.5, "r²SCAN-D4": -74.8, "CCSD(T)": -91.4, "range": "18.9 kJ/mol, 22% of their mean size", "signs": "agree"}, "of_which_zero_point_kJ_mol": 5.7, "reaction_entropy_at_298_K_J_mol_K": 12.6, "ωB97M-V_reaction_free_energy_at_1_bar_kJ_mol": {"100 °C": -98.7, "200 °C": -100.4, "300 °C": -102.1, "400 °C": -103.8}, "paths": [{"whole_spin": "singlet", "tries": 192, "path": "The lowest found. A lower one may exist.", "stages": [{"saddle_between": "the reactants' complex and an intermediate with both the old and the new bonds, by descents on the potential, whose saddle is like this one", "imaginary_mode_cm-1": "70i", "enthalpy_over_the_free_reactants_at_298_K_kJ_mol": {"ωB97M-V": -41.6, "PW6B95-D3(BJ)": -48.8, "PBE0-D3(BJ)": -43.4, "r²SCAN-D4": -40.2, "range": "8.6 kJ/mol, 20% of their mean size", "signs": "agree"}, "of_which_zero_point_kJ_mol": 8.4, "entropy_at_298_K_J_mol_K": -191.8, "parting": ["Mo–Cl 2.47 Å, order 0.69", "Al–C 2.06 Å, order 0.67"], "forming": ["Mo–C 2.57 Å, order 0.45", "Al–Cl 2.31 Å, order 0.49"], "charge_on_the_first_reactants_atoms_e": 0.19, "structure_Å": "Mo 0.00 0.00 0.00; Cl 2.22 -0.25 0.40; Cl -2.10 -0.46 -0.72; Cl 0.24 1.78 -1.35; Cl -0.21 -2.16 1.18; O -0.40 0.74 1.40; Al 0.41 -3.03 -0.87; C -1.15 -4.03 -1.51; H -2.06 -3.41 -1.56; H -1.37 -4.89 -0.85; H -0.97 -4.44 -2.52; C 0.59 -1.38 -2.09; H 1.32 -0.57 -2.16; H 1.13 -2.17 -2.66; H -0.29 -1.14 -2.69; C 2.14 -3.86 -0.53; H 2.90 -3.15 -0.17; H 2.05 -4.66 0.22; H 2.54 -4.33 -1.45"}, {"imaginary_mode_cm-1": "109i", "enthalpy_over_the_free_reactants_at_298_K_kJ_mol": {"ωB97M-V": -42.9, "PW6B95-D3(BJ)": -45.5, "PBE0-D3(BJ)": -41.4, "r²SCAN-D4": -36.1, "range": "9.4 kJ/mol, 23% of their mean size", "signs": "agree"}, "of_which_zero_point_kJ_mol": 8.2, "entropy_at_298_K_J_mol_K": -189.6, "parting": ["Mo–Cl 2.80 Å, order 0.40", "Al–C 2.33 Å, order 0.26"], "forming": ["Mo–C 2.26 Å, order 0.89", "Al–Cl 2.17 Å, order 0.83"], "charge_on_the_first_reactants_atoms_e": 0.0, "structure_Å": "Mo 0.00 0.00 0.00; Cl 0.19 2.20 0.54; Cl 0.88 -0.76 1.89; Cl 0.31 -1.92 -1.18; Cl -1.21 0.94 -2.34; O -1.63 -0.12 0.19; Al 0.76 1.35 -3.16; C 1.19 3.24 -3.18; H 0.66 3.74 -4.01; H 0.88 3.74 -2.24; H 2.26 3.43 -3.32; C 1.29 0.06 -4.51; H 1.06 -0.98 -4.21; H 2.36 0.11 -4.75; H 0.74 0.25 -5.45; C 1.81 0.57 -1.23; H 2.09 1.62 -1.36; H 2.45 0.24 -0.39; H 2.14 -0.07 -2.07"}], "lowest_complexes_found": [{"what": "the products' complex", "enthalpy_over_the_free_reactants_at_298_K_kJ_mol": {"ωB97M-V": -171.0, "PW6B95-D3(BJ)": -163.9, "PBE0-D3(BJ)": -156.7, "r²SCAN-D4": -143.3, "range": "27.7 kJ/mol, 17% of their mean size", "signs": "agree"}, "entropy_at_298_K_J_mol_K": -177.6, "parting": ["Mo–Cl 2.68 Å, order 0.50", "Al–C 3.69 Å, order 0.00"], "forming": ["Mo–C 2.12 Å, order 1.10", "Al–Cl 2.25 Å, order 0.68"], "other_bonds_between_the_two": ["Cl–Al 2.32 Å, order 0.56"], "charge_on_the_first_reactants_atoms_e": 0.02}, {"what": "an intermediate with both the old and the new bonds", "enthalpy_over_the_free_reactants_at_298_K_kJ_mol": {"ωB97M-V": -40.5, "PW6B95-D3(BJ)": -48.6, "PBE0-D3(BJ)": -44.1, "r²SCAN-D4": -41.5, "range": "8.1 kJ/mol, 19% of their mean size", "signs": "agree"}, "entropy_at_298_K_J_mol_K": -178.6, "parting": ["Mo–Cl 2.51 Å, order 0.64", "Al–C 2.08 Å, order 0.59"], "forming": ["Mo–C 2.51 Å, order 0.54", "Al–Cl 2.27 Å, order 0.54"], "charge_on_the_first_reactants_atoms_e": 0.16}]}], "rates": {"°C": [100, 200, 300, 400], "log10_rate_constant_cm3_per_molecule_and_s": {"ωB97M-V": [-10.8, -11.7, -12.3, -12.7], "PW6B95-D3(BJ)": [-10.2, -11.2, -11.9, -12.4], "PBE0-D3(BJ)": [-10.7, -11.7, -12.3, -12.7], "r²SCAN-D4": [-11.4, -12.2, -12.8, -13.1], "range": [1.2, 1.0, 0.9, 0.7]}, "ωB97M-V_log10_chance_per_collision": [-1.2, -2.3, -2.9, -3.3], "ωB97M-V_limited_at_300_°C_by": "a saddle", "ωB97M-V_tunnelling_factor_at_the_highest_saddle": [1.0, 1.0, 1.0, 1.0]}, "doubts": ["Some of these results are doubtful; see the notes after them."], "notes_on_the_results": {"doubts": ["Its highest saddle lies below the free reactants in electronic energy, where transition-state theory overstates the rate. No barrier was sought on the way into the complex before it."]}, "run_times": ["search over shapes, conformers and spins, with the learned potential OrbMol-v2, 4 runs (6 to 13 atoms): 26 to 38 s each on 4 vCPUs (AMD EPYC).", "ωB97X-D3(BJ) relaxations and vibrations, and single points in four functionals, in PySCF, 2 runs (6 to 9 atoms): 326 to 502 s each on 8 vCPUs (AMD EPYC).", "ωB97X-D3(BJ) relaxations and vibrations, and single points in four functionals, in PySCF, 2 runs (10 to 13 atoms): 141 to 320 s each on 4 vCPUs (AMD EPYC).", "search for a reaction's path, with the learned potential OrbMol-v2, 2 runs (19 atoms): 631 to 1,105 s each on 16 vCPUs (AMD EPYC).", "ωB97X-D3(BJ) saddle search and vibrations, and single points in four functionals, in PySCF, 2 runs (19 atoms): 1,614 to 1,920 s each on 16 vCPUs (AMD EPYC, Intel Xeon).", "ωB97X-D3(BJ) relaxation of a complex, its vibrations, and single points in four functionals, in PySCF, 3 runs (19 atoms): 2,073 to 2,485 s each on 16 vCPUs (AMD EPYC, Intel Xeon).", "CCSD(T) in a triple-zeta basis, and MP2 in that and a quadruple-zeta one, in PySCF, 3 runs (6 to 13 atoms): 167 to 504 s each on 8 vCPUs (AMD EPYC).", "CCSD(T) in a triple-zeta basis, and MP2 in that and a quadruple-zeta one, in PySCF (9 atoms): 906 s on 16 vCPUs (AMD EPYC)."]}